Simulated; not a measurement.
{"formula": "SrAl2Ge2O8", "space_group": "C2/c", "property": "band gap", "method": {"name": "HSE06, without phonons or spin–orbit coupling, but for the values that name the coupling", "program": "dft", "known_error": "In our tests on crystals other than halides to which it gave 4 to 6 eV, HSE06 missed 14 measured band gaps by 0.4 eV on average, nearly always too narrow, and 28 edges of absorption by as much, either way."}, "notes": ["HSE06's band edges were sought on its k-mesh, at points where the ground state's bands lie at or near their edges, and where its own levels pointed to a narrower gap. So a place that symmetry doesn't fix is usually taken from those bands, and is only rough.", "Coordinates of k are in the reciprocal axes of the conventional cell."], "values": {"band_gap_eV": 5.77, "gap_type": "indirect, but nearly direct", "valence_top_at": "near k = (0.45, 0, 0.13)", "conduction_bottom_at": "Γ", "least_direct_gap_eV": 5.78, "least_direct_gap_at": "Γ", "band_gap_with_spin_orbit_eV": 5.77}, "structure": {"cell": {"a": 13.394, "b": 13.324, "c": 8.585, "beta": 100.21}, "sites": [["Sr", "8f", 0.1857, 0.25, 0.198], ["Al", "8f", 0.0798, 0.367, 0.5143], ["Al", "8f", 0.1363, 0.0759, 0.8885], ["Ge", "8f", 0.0798, 0.1345, 0.5119], ["Ge", "8f", 0.1384, 0.4239, 0.8914], ["O", "8f", 0.051, 0.1312, 0.9962], ["O", "8f", 0.0515, 0.3701, 0.9961], ["O", "8f", 0.1084, 0.2511, 0.4352], ["O", "8f", 0.1241, 0.0533, 0.3818], ["O", "8f", 0.1276, 0.4474, 0.3845], ["O", "8f", 0.1459, 0.1285, 0.7055], ["O", "8f", 0.1454, 0.3709, 0.7088], ["O", "8f", 0.2489, 0.1265, 0.9986]], "relaxed_in": "r²SCAN", "starting_structure": "a guess, made by putting other elements into another crystal's structure, and relaxing or resizing it with learned potentials"}, "ground_state": {"method": "r²SCAN", "program": "dft", "energy_above_hull_meV_per_atom": 12, "band_gap_eV": 4.6, "magnetic_order": "none"}, "notes_on_the_results": {"notes": ["At their nearest, the two edges' k-points lie 0.25 Å⁻¹ apart.", "Spin–orbit coupling doesn't change the gap in r²SCAN on this structure, and so is taken not to change HSE06's."]}, "run_times": {"this_property": ["HSE06 single point with band energies (52 atoms, 8 k-points, bands at 3 k-points): 31 s on 32 vCPUs (AMD EPYC).", "r²SCAN+SOC single point with band energies (52 atoms, 18 k-points, with a search for the band edges over many further k-points): 51 s on 16 vCPUs (AMD EPYC).", "Together these used 30 vCPU-minutes.", "Of these, the runs added for a study of the band edges with spin–orbit coupling (methods run: r²SCAN+SOC) used 14 vCPU-minutes.", "A calculation may also rest on runs that weren't added for it."]}}